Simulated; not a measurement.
{"formula": "Ra6Te5S", "space_group": "C2/m", "property": "Bader charges", "method": {"name": "r²SCAN+rVV10, with Bader's analysis of the density", "program": "our DFT code", "known_error": "In our tests on over 100 crystals, our DFT code's and VASP's mean charges of an element differed by 0.01 e in the median, and by about 0.3 e at most, in perchlorates, where our DFT code's match a calculation with all the electrons."}, "notes": ["A Bader charge is not an oxidation state: in a salt it's usually smaller, and in an alloy it also counts how the atoms share the space.", "Our own script averages the atoms' charges, and gives any maximum of the density on a bond between two like atoms of a non-metal or metalloid to those atoms.", "The values leave out spin–orbit coupling.", "The remaining notes are on the crystal's structure and ground state.", "Nearly all the compounds of Ra from which the hull is built are copies of like elements' compounds, so a missing competing phase is likelier than usual.", "The gap in r²SCAN+rVV10 is typically 20 to 30% too narrow, by our tests.", "With spin–orbit coupling a gap in r²SCAN+rVV10 is usually too narrow, so it needn't be nearer the real one than the gap without."], "values": {"mean_charges_e": {"Ra": 1.45, "Te": -1.44, "S": -1.52}, "mean_basin_volumes_Å3": {"Ra": 34.5, "Te": 57.7, "S": 43.8}}, "structure": {"cell": {"a": 8.716, "b": 15.087, "c": 8.705, "beta": 109.53}, "sites": [["Ra", "4i", 0.2629, 0, 0.742], ["Ra", "8j", 0.2399, 0.3407, 0.7419], ["Te", "2a", 0, 0, 0], ["Te", "4g", 0, 0.3293, 0], ["Te", "4h", 0, 0.1661, 0.5], ["S", "2d", 0, 0.5, 0.5]], "relaxed_in": "r²SCAN+rVV10", "starting_structure": "a guess, made by putting other elements into another crystal's structure, with its cell estimated from like compounds, by learned potentials and a fit to DFT's volumes"}, "ground_state": {"method": "r²SCAN+rVV10", "program": "our DFT code", "energy_above_hull_meV_per_atom": 21, "magnetic_order": "none"}, "run_times": {"this_property": ["Our DFT code, r²SCAN+rVV10 single point with Bader charges (12 atoms, 80 k-points): 31 s on 16 vCPUs (Intel Xeon)."]}}